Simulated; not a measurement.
{"reaction": "PtF6 + (CH3)2NNH2 → Pt(CH3N(CH3)NH)F5 + HF", "what": "Protolysis in the gas: the CH3N(CH3)NH of (CH3)2NNH2 takes the place of F on Pt, and that leaves with its H.", "about": "One reaction of two uncharged molecules in the gas. The first is a precursor for atomic layer or chemical vapour deposition, a fragment of one or the product of its earlier exchanges, and the other a co-reactant, etchant, by-product or radical that it may meet. Such reactions run where doses overlap, and are only analogues of those on a surface. The reaction was listed by rule, so the same pair may react faster in another way, and its molecules may never have been made. Each is taken as a monomer, though some, such as BH3 and many of Al's, dimerise. Formulas show which atoms are joined, and no multiple bonds.", "method": {"program": "PySCF 2.15.1, in Gaussian basis sets with density fitting. Elements beyond Kr have scalar-relativistic core potentials, and lighter ones no relativity.", "search": "The learned potential OrbMol-v2 searched each molecule's shapes, conformers and spins. It sought the path from random guesses with the bonds half made, and by drawing the free molecules together, and followed each saddle down on both sides. Isomers of one complex are taken to interconvert freely.", "structures": "The lowest few forms of each molecule and the lowest path's saddles were relaxed in ωB97X-D3(BJ), in def2-TZVP with def2-SVP on C and H. So were that path's intermediates, and the reactants' complex and the deepest one where the potential binds them by over 34 kJ/mol, in one whole spin. That functional also gave the harmonic vibrations (by finite differences), the dipoles, the Mayer bond orders and the Hirshfeld charges, whose free atoms are spherical, spin-restricted Hartree–Fock ones.", "energies": "Single points on those structures in def2-TZVPD, with no counterpoise correction. ωB97M-V is the main method, and each molecule has the spin that is lowest in it. Open shells are unrestricted, and so is a singlet saddle, pair's complex or molecule with a partly filled d shell, where ωB97X-D3(BJ) finds that lower. Those states were tested for stability only in that functional, from which the others start. The d⁰ molecules of Cr, Ru and Os were tested too, unless a doubt says otherwise, but are taken as open shells only where all four functionals prefer that by 8 kJ/mol or more, since exact exchange favours it. Other singlet molecules are restricted and untested. r²SCAN has no exact exchange, and usually puts barriers too low. Spin–orbit coupling is left out, but for the levels of free O, OH and halogen atoms, which are from separate first-order PBE0 runs in our DFT code.", "CCSD(T)": "On restricted Hartree–Fock orbitals with a frozen core, in def2-TZVPP, plus MP2's change on going to def2-QZVPP. It isn't extrapolated to a complete basis. Transition metals' outer s and p shells, and the d shells of Ga to Br and In to I, are correlated in these valence bases with no counterpoise correction, which overbinds their saddles and complexes (by up to 26 kJ/mol, or 39%, in a few tests in MP2).", "thermal_terms": "Ideal gases at 1 bar, of rigid rotors with unscaled harmonic vibrations, each in one conformer. The entropy of modes under about 100 cm⁻¹ is damped by Grimme's formula. All the methods share these terms.", "rates": "Transition-state theory from the free reactants over each saddle, with Eckart's tunnelling. That is in series with their meeting, as hard spheres 5 Å across, and with the products' parting, by detailed balance with such a meeting (or for a single product, with its falling apart at kT/h). They're forward rates, in the limit of high pressure, with any complex in a steady state. An error of 10 kJ/mol changes one eightfold at 300 °C. The shared entropies' error can be tenfold too, and isn't in the spread."}, "known_errors": ["Against measurements on small molecules, ωB97M-V missed three of our five marks. Its reaction enthalpies are off by 7 kJ/mol on average (8%) in 27 cases with no transition metal, which passed, and by 20 (24%) in 14 with one, which missed. Its 16 rates of abstraction are off threefold on average, which passed. Its 12 other rates are off twentyfold, and their changes between like cases by 106%, which missed. The worst are its only two of transition metals: Ti(NMe2)4 with NH3 is ten million times too slow, for no known reason, and Fe(CO)4 with H2, which changes spin, 20,000 times too fast. Its 20 activation energies are off by 7 kJ/mol (42%), which missed. In that order CCSD(T), which lacks that Ti case, is off by 6%, 16%, elevenfold, eightfold and 21%. Four more cases have no calculated rate. Nearly all the rates are of silanes and germanes, and none is of Mo, W, Ru, Rh or Ir, nor of an exchange between centres, a silylation, an addition to an oxo or a transfer of O.", "In 47 random cases with a rate, most of them small, a separate search from other random starts gave one over ten times higher in 1 (2%), by 300,000 times, and over ten times lower in 2.", "DFT refines only the potential's lowest saddle for a stage, unless that fails. "], "molecules": {"PtF6": {"spin": "triplet", "other_spins_over_it_kJ_mol": {"singlet, as one determinant that mixes spins (⟨S²⟩ is 1.00 in ωB97M-V), so the pure spin's gap can be twice this": {"ωB97M-V": 18.5, "PW6B95-D3(BJ)": 15.6, "PBE0-D3(BJ)": 16.4, "r²SCAN-D4": 15.9}}, "reacting_bonds": ["Pt–F 1.82 Å, order 0.93"], "charges_e": ["Pt +1.05"], "dipole_D": 0.0, "symmetry_number": 24}, "(CH3)2NNH2": {"spin": "singlet", "reacting_bonds": ["H–N 1.01 Å, order 0.99"], "dipole_D": 1.7, "symmetry_number": 1}, "Pt(CH3N(CH3)NH)F5": {"spin": "singlet", "reacting_bonds": ["Pt–N 1.93 Å, order 0.82; summed over that group's 2 donor atoms, 0.92"], "charges_e": ["Pt +0.72"], "dipole_D": 16.56, "symmetry_number": 1}, "HF": {"spin": "singlet", "reacting_bonds": ["H–F 0.93 Å, order 0.97"], "dipole_D": 1.9, "symmetry_number": 1}}, "reaction_enthalpy_at_298_K_kJ_mol": {"ωB97M-V": -453.8, "PW6B95-D3(BJ)": -434.7, "PBE0-D3(BJ)": -413.1, "r²SCAN-D4": -357.1, "CCSD(T)": -468.1, "range": "111.0 kJ/mol, 26% of their mean size", "signs": "agree"}, "of_which_zero_point_kJ_mol": -6.0, "reaction_entropy_at_298_K_J_mol_K": -10.5, "ωB97M-V_reaction_free_energy_at_1_bar_kJ_mol": {"100 °C": -449.3, "200 °C": -447.6, "300 °C": -445.9, "400 °C": -444.3}, "paths": [{"whole_spin": "singlet", "tries": 88, "path": "The lowest found. A lower one may exist.", "stages": [{"no_saddle_in_DFT": "On the potential the free reactants can fall together into an intermediate that of the reacting bonds has only the old Pt–F and the new H–F with no barrier. ωB97X-D3(BJ) single points at 19 places on that approach, from -5 to -516 kJ/mol over those molecules in their lowest spins, rise by 41 kJ/mol, so there may be a barrier of up to about that, but a search from their top found no saddle of this reaction."}, {"imaginary_mode_cm-1": "78i", "enthalpy_over_the_free_reactants_at_298_K_kJ_mol": {"ωB97M-V": -459.6, "PW6B95-D3(BJ)": -417.9, "PBE0-D3(BJ)": -382.5, "r²SCAN-D4": -304.5, "range": "155.1 kJ/mol, 40% of their mean size", "signs": "agree"}, "of_which_zero_point_kJ_mol": -3.3, "entropy_at_298_K_J_mol_K": -136.2, "parting": ["Pt–F 2.88 Å, order 0.10", "H–N 3.43 Å, order 0.00"], "forming": ["Pt–N 3.35 Å, order 0.03", "H–F 1.01 Å, order 0.73"], "other_bonds_between_the_two": ["F–H 1.36 Å, order 0.26"], "charge_on_the_first_reactants_atoms_e": -0.87, "structure_Å": "Pt 0.00 0.00 0.00; F 0.73 1.54 -0.96; F -0.52 -1.51 1.03; F -1.60 0.29 -0.89; F -0.43 1.17 1.44; F 2.74 -0.80 -0.39; F 0.68 -1.20 -1.42; C 3.27 2.45 -0.55; H 4.13 3.11 -0.38; H 2.54 2.91 -1.22; H 3.58 1.47 -0.96; N 2.63 2.23 0.76; C 1.75 3.30 1.26; H 2.27 4.25 1.15; H 0.85 3.26 0.63; H 1.49 3.07 2.30; N 2.77 1.23 1.43; H 1.96 -1.09 -0.97; H 3.33 0.53 0.91"}]}, {"whole_spin": "triplet", "tries": 240, "path": "None was found, which doesn't show that the reaction is slow.", "lowest_complexes_found": [{"what": "the products' complex", "enthalpy_over_the_free_reactants_at_298_K_kJ_mol": {"ωB97M-V": -409.3, "PW6B95-D3(BJ)": -393.0, "PBE0-D3(BJ)": -385.7, "r²SCAN-D4": -339.4, "range": "69.9 kJ/mol, 18% of their mean size", "signs": "agree"}, "entropy_at_298_K_J_mol_K": -128.8, "parting": ["Pt–F 3.69 Å, order 0.02", "H–N 2.77 Å, order 0.00"], "forming": ["Pt–N 2.03 Å, order 0.67; summed over that group's 2 donor atoms, 0.69", "H–F 0.96 Å, order 0.88"], "charge_on_the_first_reactants_atoms_e": -0.54, "spin_on_them": 1.09}, {"what": "the reactants' complex", "enthalpy_over_the_free_reactants_at_298_K_kJ_mol": {"ωB97M-V": -373.5, "PW6B95-D3(BJ)": -355.9, "PBE0-D3(BJ)": -342.4, "r²SCAN-D4": -300.9, "range": "72.6 kJ/mol, 21% of their mean size", "signs": "agree"}, "entropy_at_298_K_J_mol_K": -127.4, "parting": ["Pt–F 1.96 Å, order 0.57", "H–N 1.04 Å, order 0.89"], "forming": ["Pt–N 3.46 Å, order 0.02", "H–F 1.66 Å, order 0.11"], "charge_on_the_first_reactants_atoms_e": -0.69, "spin_on_them": 1.01}]}], "rates": {"whole_spin": "singlet", "caution": "Some of these results are doubtful; see the notes after them.", "°C": [100, 200, 300, 400], "log10_rate_constant_cm3_per_molecule_and_s": {"ωB97M-V": [-9.5, -9.5, -9.4, -9.4], "PW6B95-D3(BJ)": [-9.5, -9.5, -9.4, -9.4], "PBE0-D3(BJ)": [-9.5, -9.5, -9.4, -9.4], "r²SCAN-D4": [-9.5, -9.5, -9.4, -9.4], "range": [0.0, 0.0, 0.0, 0.0]}, "ωB97M-V_log10_chance_per_collision": [0.0, 0.0, 0.0, 0.0], "ωB97M-V_limited_at_300_°C_by": "the reactants' meeting, so this is only a ceiling, and the need to line up can make the real rate far lower", "ωB97M-V_tunnelling_factor_at_the_highest_saddle": [1.0, 1.0, 1.0, 1.0], "notes_on_the_results": {"caution": ["The triplet path has no rate, and may lie lower."]}}, "doubts": ["An open 5d shell has strong spin–orbit coupling, which is left out, and can move these energies by tens of kJ/mol.", "Some of these results are doubtful; see the notes after them."], "notes_on_the_results": {"doubts": ["A stage of the singlet path has no saddle in DFT, and its rate takes that stage to be no bottleneck.", "The rate is the singlet path's, which the reactants in their lowest spins can reach only by a change of spin. That crossing wasn't calculated, and can make it far slower.", "Its highest saddle lies below the free reactants in electronic energy, where transition-state theory overstates the rate.", "The triplet path has no rate, and may lie lower."]}, "run_times": ["search over shapes, conformers and spins, with the learned potential OrbMol-v2, 4 runs (2 to 17 atoms): 12 to 94 s each on 4 vCPUs (AMD EPYC, Intel Xeon).", "ωB97X-D3(BJ) relaxations and vibrations, and single points in four functionals, in PySCF, 2 runs (7 to 17 atoms): 2,771 to 4,288 s each on 16 vCPUs (AMD EPYC).", "ωB97X-D3(BJ) relaxations and vibrations, and single points in four functionals, in PySCF, 2 runs (2 to 12 atoms): 10 to 291 s each on 4 vCPUs (AMD EPYC).", "search for a reaction's path, with the learned potential OrbMol-v2, 3 runs (19 atoms): 631 to 1,394 s each on 16 vCPUs (AMD EPYC, Intel Xeon).", "ωB97X-D3(BJ) single points along a path, and a saddle search from its top, in PySCF (19 atoms): 22,759 s on 16 vCPUs (AMD EPYC).", "ωB97X-D3(BJ) saddle search and vibrations, and single points in four functionals, in PySCF (19 atoms): 1,649 s on 16 vCPUs (AMD EPYC).", "ωB97X-D3(BJ) relaxation of a complex, its vibrations, and single points in four functionals, in PySCF, 2 runs (19 atoms): 5,708 to 6,458 s each on 16 vCPUs (AMD EPYC, Intel Xeon).", "CCSD(T) in a triple-zeta basis, and MP2 in that and a quadruple-zeta one, in PySCF (7 atoms): 3,444 s on 16 vCPUs (AMD EPYC).", "CCSD(T) in a triple-zeta basis, and MP2 in that and a quadruple-zeta one, in PySCF (12 atoms): 357 s on 8 vCPUs (AMD EPYC).", "CCSD(T) in a triple-zeta basis, and MP2 in that and a quadruple-zeta one, in PySCF (17 atoms): 12,381 s on 32 vCPUs (AMD EPYC).", "CCSD(T) in a triple-zeta basis, and MP2 in that and a quadruple-zeta one, in PySCF (2 atoms): 4 s on 4 vCPUs (AMD EPYC)."]}